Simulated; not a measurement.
{"series": "Wet etching by water, helped by HF, with 3 further water molecules: Si(OSiH₃)–OSiH₃, with OH or F on the centre", "what_changes": "the number of F groups on the centre", "about": "These values are gathered from the members' own records, and the series may have further members that aren't given here. A pair of members is compared in the methods that have both. The methods disagree on it if two put it in opposite orders, each by more than any stated margin, and it's otherwise too close to tell if one is within that margin. Signs are counted likewise. A percentage is null where the mean size is within the margin. Agreement between methods doesn't show that they're right.", "quantities": [{"quantity": "the free-energy barrier at 25 °C, in kJ/mol, as the largest rise from the separate reactants, their complex or an intermediate", "methods_and_checks": ["Each cluster is a free molecule, whose name gives the bond that breaks after a dash, or as atoms 1 and 2 of its SMILES, and one step's rate isn't a film's etch rate. The functionals' values are def2-TZVPD single points by PySCF 2.15.1, in SMD water unless another continuum is named, on B3LYP-D4's structures, which a learned potential proposed, and with B3LYP-D4's vibrations. Any CCSD(T) is Psi4 1.11's DLPNO, with MP2's correction to the basis limit and ωB97M-V's solvation. The separate reactants are the cluster alone, and the etchant with its waters, each at 1 mol/L but for water, which is pure. Every method's barrier is along the path whose top is the lowest found by ωB97M-V, though it may start from a minimum beside that path, and every method's highest free energy is on that same path, which needn't be the lowest by the other methods. These calculations missed their check against measurements. ωB97M-V's barriers are 13 kJ/mol (17%) off on average for molecules in water, and order 49 of 53 clearly different pairs rightly, but its differences are about as far off as the measured ones are large. Against films' etch rates it's 27 kJ/mol (30%) off for Si, Ge and their compounds, and 44 (54%) too low for metals' oxides. It orders only 24 of 35 clear pairs of films rightly, and wrongly makes nitride faster than silica in dilute HF, and Ge slower than Si in H₂O₂.", "Water's own path also runs in such a bath, so a barrier above water's doesn't mean that this etchant slows the step."], "members": [{"member": "Si(OSiH₃)(OH)₂–OSiH₃", "note": "Associative.", "ωB97M-V": 89.9, "PBE0-D3(BJ)": 88.7, "r²SCAN-D4": 83.1, "LC-ωPBE-D3(BJ)": 89.0, "ωB97M-V in C-PCM": 98.1}, {"member": "Si(OSiH₃)F₂–OSiH₃", "note": "Associative.", "ωB97M-V": 58.4, "PBE0-D3(BJ)": 63.5, "r²SCAN-D4": 53.0, "LC-ωPBE-D3(BJ)": 61.4, "ωB97M-V in C-PCM": 76.3}], "agreement": {"margin": 4.0, "all methods": {"on_each_member's_sign": {"agree": 2, "disagree": 0}, "on_each_pair's_order": {"agree": 1, "disagree": 0}}, "PBE0-D3(BJ) against ωB97M-V": {"on_each_member's_sign": {"agree": 2, "disagree": 0}, "on_each_pair's_order": {"agree": 1, "disagree": 0}, "mean_difference": 1.95, "mean_absolute_difference_as_percent_of_the_mean_size": 4.2, "mean_absolute_difference_in_changes_between_members_as_percent_of_their_mean_size": 20.0}, "r²SCAN-D4 against ωB97M-V": {"on_each_member's_sign": {"agree": 2, "disagree": 0}, "on_each_pair's_order": {"agree": 1, "disagree": 0}, "mean_difference": -6.1, "mean_absolute_difference_as_percent_of_the_mean_size": 8.2, "mean_absolute_difference_in_changes_between_members_as_percent_of_their_mean_size": 4.4}, "LC-ωPBE-D3(BJ) against ωB97M-V": {"on_each_member's_sign": {"agree": 2, "disagree": 0}, "on_each_pair's_order": {"agree": 1, "disagree": 0}, "mean_difference": 1.05, "mean_absolute_difference_as_percent_of_the_mean_size": 2.6, "mean_absolute_difference_in_changes_between_members_as_percent_of_their_mean_size": 12.4}, "ωB97M-V in C-PCM against ωB97M-V": {"on_each_member's_sign": {"agree": 2, "disagree": 0}, "on_each_pair's_order": {"agree": 1, "disagree": 0}, "mean_difference": 13.0, "mean_absolute_difference_as_percent_of_the_mean_size": 17.6, "mean_absolute_difference_in_changes_between_members_as_percent_of_their_mean_size": 30.8}}}, {"quantity": "the path's highest free energy above the separate reactants at 25 °C, in kJ/mol", "methods_and_checks": ["Each cluster is a free molecule, whose name gives the bond that breaks after a dash, or as atoms 1 and 2 of its SMILES, and one step's rate isn't a film's etch rate. The functionals' values are def2-TZVPD single points by PySCF 2.15.1, in SMD water unless another continuum is named, on B3LYP-D4's structures, which a learned potential proposed, and with B3LYP-D4's vibrations. Any CCSD(T) is Psi4 1.11's DLPNO, with MP2's correction to the basis limit and ωB97M-V's solvation. The separate reactants are the cluster alone, and the etchant with its waters, each at 1 mol/L but for water, which is pure. Every method's barrier is along the path whose top is the lowest found by ωB97M-V, though it may start from a minimum beside that path, and every method's highest free energy is on that same path, which needn't be the lowest by the other methods. These calculations missed their check against measurements. ωB97M-V's barriers are 13 kJ/mol (17%) off on average for molecules in water, and order 49 of 53 clearly different pairs rightly, but its differences are about as far off as the measured ones are large. Against films' etch rates it's 27 kJ/mol (30%) off for Si, Ge and their compounds, and 44 (54%) too low for metals' oxides. It orders only 24 of 35 clear pairs of films rightly, and wrongly makes nitride faster than silica in dilute HF, and Ge slower than Si in H₂O₂.", "Water's own path also runs in such a bath, so a barrier above water's doesn't mean that this etchant slows the step."], "members": [{"member": "Si(OSiH₃)(OH)₂–OSiH₃", "ωB97M-V": 89.9, "PBE0-D3(BJ)": 88.7, "r²SCAN-D4": 83.1, "LC-ωPBE-D3(BJ)": 89.0, "ωB97M-V in C-PCM": 98.1}, {"member": "Si(OSiH₃)F₂–OSiH₃", "ωB97M-V": 58.4, "PBE0-D3(BJ)": 63.5, "r²SCAN-D4": 53.0, "LC-ωPBE-D3(BJ)": 61.4, "ωB97M-V in C-PCM": 76.3}], "agreement": {"margin": 4.0, "all methods": {"on_each_member's_sign": {"agree": 2, "disagree": 0}, "on_each_pair's_order": {"agree": 1, "disagree": 0}}, "PBE0-D3(BJ) against ωB97M-V": {"on_each_member's_sign": {"agree": 2, "disagree": 0}, "on_each_pair's_order": {"agree": 1, "disagree": 0}, "mean_difference": 1.95, "mean_absolute_difference_as_percent_of_the_mean_size": 4.2, "mean_absolute_difference_in_changes_between_members_as_percent_of_their_mean_size": 20.0}, "r²SCAN-D4 against ωB97M-V": {"on_each_member's_sign": {"agree": 2, "disagree": 0}, "on_each_pair's_order": {"agree": 1, "disagree": 0}, "mean_difference": -6.1, "mean_absolute_difference_as_percent_of_the_mean_size": 8.2, "mean_absolute_difference_in_changes_between_members_as_percent_of_their_mean_size": 4.4}, "LC-ωPBE-D3(BJ) against ωB97M-V": {"on_each_member's_sign": {"agree": 2, "disagree": 0}, "on_each_pair's_order": {"agree": 1, "disagree": 0}, "mean_difference": 1.05, "mean_absolute_difference_as_percent_of_the_mean_size": 2.6, "mean_absolute_difference_in_changes_between_members_as_percent_of_their_mean_size": 12.4}, "ωB97M-V in C-PCM against ωB97M-V": {"on_each_member's_sign": {"agree": 2, "disagree": 0}, "on_each_pair's_order": {"agree": 1, "disagree": 0}, "mean_difference": 13.0, "mean_absolute_difference_as_percent_of_the_mean_size": 17.6, "mean_absolute_difference_in_changes_between_members_as_percent_of_their_mean_size": 30.8}}}]}